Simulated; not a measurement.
{"formula": "Y3Pd13B2", "space_group": "P6/mmm", "property": "orbital make-up of the electronic states", "method": {"name": "r²SCAN, with Löwdin's projections of the states", "program": "our DFT code", "known_error": "In our tests on 61 crystals, our DFT code and VASP agreed within 0.05 eV on a centre and 1 point on a share nine times in ten, but another choice of orbitals often changes a share by 10 to 60% of itself, and typically moves a centre by 0.1 eV, or by 0.3 for an early metal's d and 0.7 for a metal's p."}, "notes": ["Our DFT code projects the states on free atoms' orbitals, made orthogonal by Löwdin's method, and our own script averages over energy, so counts and shares are approximate.", "A shell's centre is the mean energy of the middle 80% of its filled states, over all its element's atoms, and its marks are the means around their 10% and 90% points. Its count includes its share of the bonds, so a formally empty shell has one too.", "Energies are from the Fermi level, and states are counted down to −12 eV, or −17 for Y 4d and B 2p. A shell may have gaps between its marks, so its centre is a mean and needn't be a level. Weight in a distant band can pull a mark far out, and the centre too.", "Densities of states are of both spins, and are converged to about 5%, except beside narrow peaks and in dips. Those at the Fermi level are averaged over about 0.1 eV, so beside a steep edge they take in its tail.", "The rest of the states lies in shells that aren't named, such as most elements' outer s, or in no orbital, as between the atoms. Most metals' empty p shells aren't projected on, so their neighbours' counts and shares take in part of that weight.", "The d shell of Y is wide enough to take in part of the neighbours' states, so its weight in the filled states and at the Fermi level can be too high."], "structure": {"cell": {"a": 5.335, "c": 12.074}, "sites": [["Y", "1a", 0, 0, 0], ["Y", "2e", 0, 0, 0.3342], ["Pd", "3g", 0.5, 0, 0.5], ["Pd", "4h", "1/3", "2/3", 0.3144], ["Pd", "6i", 0.5, 0, 0.1239], ["B", "2c", "1/3", "2/3", 0]], "relaxed_in": "r²SCAN", "starting_structure": "a guess, made by putting other elements into a known structure and scaling its cell"}, "values": {"filled_shells": {"Y 4d": {"electrons_per_atom": 1.7, "centre_eV": -2.76, "lower_mark_eV": -5.3, "upper_mark_eV": -0.6}, "Pd 4d": {"electrons_per_atom": 9.3, "centre_eV": -3.04, "lower_mark_eV": -5.2, "upper_mark_eV": -1.1}, "B 2p": {"electrons_per_atom": 2.4, "centre_eV": -4.89, "lower_mark_eV": -6.7, "upper_mark_eV": -0.9}}, "states_at_the_fermi_level_per_eV_per_atom": 0.34, "mean_states_per_eV_per_atom_in_ranges_from_the_fermi_level": {"−1.5 to 0 eV": 0.98, "−0.3 to 0 eV": 0.43, "0 to 0.3 eV": 0.33, "0 to 1.5 eV": 0.41}, "shares_at_the_fermi_level_percent": {"Pd 4d": 47, "Y 4d": 16, "B 2p": 9, "the rest": 28}, "states_at_the_fermi_level_per_eV_per_atom_of_its_element": {"Y 4d": 0.32, "Pd 4d": 0.22, "B 2p": 0.27}}, "ground_state": {"method": "r²SCAN", "program": "our DFT code", "energy_above_hull_meV_per_atom": 84, "magnetic_order": "none"}, "notes_on_the_results": {"notes": ["Within 1.5 eV of the Fermi level the density of states, per eV and atom and averaged over about 0.1 eV, is highest (1.86) at −1.35 eV. Within 1.5 eV of the Fermi level it is lowest (0.31) at +0.50 eV."]}, "run_times": {"this_property": ["Our DFT code, r²SCAN single point with density of states (18 atoms, 192 k-points, 1,176-point k-mesh for the density of states): 47 s on 16 vCPUs (Intel Xeon)."]}}